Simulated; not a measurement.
{"formula": "Ra5GeBr5", "space_group": "C2/m", "property": "plasma frequency and Fermi velocity", "method": {"name": "r²SCAN+rVV10", "program": "The DFT code and BoltzTraP2 26.3.1", "known_error": "In our tests on 28 metals, its plasma frequencies missed the measured ones by 13% in the median and were mostly too high, most of all in the magnets Fe and FeSn, at 1.7 and 2.6 times the measured."}, "notes": ["BoltzTraP2 interpolated the bands from 896 irreducible k-points. The sums over the Fermi surface are at 300 K, without spin–orbit coupling. The plasma frequency is Drude's, unscreened. All electrons are taken to have one mean free path λ, which isn't calculated. Correlations that make electrons heavier are left out.", "The remaining notes are on the crystal's structure and ground state.", "Nearly all the compounds of Ra from which the hull is built are copies of like elements' compounds, so a missing competing phase is likelier than usual."], "values": {"plasma_frequency_eV": 1.97, "rms_fermi_velocity_1e5_m_per_s": 4.3, "resistivity_times_mean_free_path_1e-16_ohm_m2": 56.2, "lowest_plasma_frequency_eV": 1.6, "highest_plasma_frequency_eV": 2.24, "resistivity_times_mean_free_path_along_best_axis_1e-16_ohm_m2": 44.7, "resistivity_times_mean_free_path_along_worst_axis_1e-16_ohm_m2": 79.5}, "structure": {"cell": {"a": 15.395, "b": 6.832, "c": 9.7, "beta": 108.44}, "sites": [["Ra", "2a", 0, 0, 0], ["Ra", "4i", 0.3433, 0, 0.6783], ["Ra", "4i", 0.3426, 0, 0.1634], ["Ge", "2b", 0, 0.5, 0], ["Br", "2d", 0, 0.5, 0.5], ["Br", "4i", 0.1717, 0, 0.3388], ["Br", "4i", 0.1698, 0, 0.8307]], "relaxed_in": "r²SCAN+rVV10", "starting_structure": "a guess, made by putting other elements into another crystal's structure, with its cell estimated from like compounds, by learned potentials and a fit to DFT's volumes"}, "ground_state": {"method": "r²SCAN+rVV10", "program": "dft", "energy_above_hull_meV_per_atom": 71, "magnetic_order": "none"}, "notes_on_the_results": {"notes": ["The plasma frequency is 2.24 eV along b, 2.01 at 4° from c and 1.60 at 4° from the normal to the bc plane, with a root mean square of 1.97. On their own k-mesh, these sums have 0.35 states per eV and atom at the Fermi level.", "The resistivity times λ is 44.7 × 10⁻¹⁶ Ω m² along b, 54.2 at 3° from c and 79.5 at 3° from the normal to the bc plane, with a harmonic mean of 56.2."]}, "run_times": {"this_property": ["r²SCAN+rVV10 single point with band energies, 7 runs (11 atoms, 108 k-points): from 52 s (bands at 58 k-points) to 4.1 min (bands at 896 k-points) on 16 vCPUs (Intel Xeon), summing to 14 min.", "BoltzTraP2, band interpolation and Boltzmann transport, 4 runs (11 atoms, 4 bands): from 2 s (58 irreducible k-points) to 7 s (896 irreducible k-points) on 4 vCPUs (AMD EPYC), summing to 16 s.", "Together these used 3.8 vCPU-hours."]}}